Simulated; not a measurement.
{"material": "amorphous Ge₂₄Sb₁₇Si₁₄Se₂₂.₅Te₂₂.₅", "family": "chalcogenide glasses", "design": {"Ge": 24, "As": 0, "Sb": 17, "Si": 14, "Ga": 0, "chalcogens": {"Te": 50, "Se": 50}}, "nominal_atomic_percent": {"Ge": 24, "Sb": 17, "Si": 14, "Se": 22.5, "Te": 22.5}, "method": "One small cell of this glass, which a learned potential quenched from the melt. r²SCAN-D3 in the DFT code relaxed the atoms without spin, in a cell whose volume the potential had set, and HSE06 was run on the result. A gap lies between a cell's highest filled and lowest empty levels at Γ. The gap without tail states leaves about four orbitals per hundred atoms out of each band. The formation energy is from the elements' crystals, with no correction. The quench is many orders of magnitude faster than any real melt's, and the glass has no hydrogen or pores, so a deposited film may be denser or lighter. This composition may crystallise or unmix when it is really melted. In tests r²SCAN-D3 lowered the potential's resting cells by 20 to 75 meV/atom, so the potential's structures are approximate.", "check_against_measurements": "None of these values has been checked against measurements.", "atoms_in_the_cell": {"Ge": 19, "Sb": 12, "Se": 18, "Si": 11, "Te": 18}, "shows_crystalline_order": false, "formation_energy_ev_per_atom": -0.04, "r2scan_gap_ev": 0.431, "r2scan_gap_without_tail_states_ev": 1.251, "hse06_gap_ev": 0.609, "hse06_gap_without_tail_states_ev": 1.578, "relaxation": {"converged": true, "steps": 13, "energy_change_ev": -2.084, "largest_force_left_ev_per_angstrom": 0.025}, "structure_from_the_learned_potential": {"cubic_cell_side_angstrom": 13.434, "positions_angstrom": {"Ge": [[2.058, 8.495, 12.244], [8.014, 7.775, 9.991], [8.715, 0.463, 1.475], [9.204, 11.388, 10.834], [8.255, 2.249, 3.241], [7.636, 0.289, 4.865], [12.527, 10.833, 11.912], [5.041, 11.668, 13.321], [3.558, 2.2, 12.424], [12.436, 2.328, 3.769], [12.285, 9.353, 9.909], [1.414, 10.821, 12.774], [2.32, 7.902, 9.89], [6.963, 12.328, 10.192], [10.329, 3.581, 3.588], [6.984, 4.2, 2.365], [7.03, 11.606, 7.536], [11.258, 10.661, 0.597], [12.716, 8.918, 1.721]], "Sb": [[1.147, 5.647, 5.343], [11.376, 13.356, 1.07], [12.346, 6.846, 3.939], [0.13, 2.315, 11.578], [3.271, 2.309, 4.416], [3.855, 12.016, 4.206], [4.29, 5.928, 9.977], [5.365, 5.791, 3.805], [2.364, 4.587, 2.878], [3.907, 9.46, 8.388], [5.528, 10.135, 2.783], [3.244, 8.243, 2.65]], "Se": [[5.526, 13.081, 6.086], [9.035, 2.835, 11.59], [7.2, 3.716, 8.45], [3.319, 4.643, 7.899], [12.122, 4.417, 10.96], [2.181, 4.299, 11.508], [10.633, 4.632, 1.398], [7.859, 6.222, 12.777], [5.762, 3.428, 0.416], [0.06, 3.189, 5.911], [10.517, 2.588, 8.14], [2.46, 8.652, 6.12], [0.194, 10.764, 8.384], [8.809, 7.706, 2.546], [9.861, 6.088, 9.43], [8.747, 6.267, 6.088], [0.967, 1.807, 9.158], [4.81, 1.872, 10.347]], "Si": [[8.633, 5.684, 1.45], [0.158, 7.465, 8.994], [0.422, 8.862, 7.118], [5.91, 3.833, 10.307], [7.539, 7.163, 4.375], [13.056, 5.164, 8.983], [11.764, 4.25, 7.172], [7.222, 4.09, 12.206], [9.214, 3.911, 9.527], [1.626, 3.973, 9.239], [10.668, 5.281, 5.301]], "Te": [[9.204, 12.838, 6.744], [5.621, 3.511, 5.382], [6.639, 9.324, 5.303], [11.936, 13.223, 3.832], [11.927, 9.094, 5.483], [4.464, 0.693, 2.44], [2.933, 12.68, 11.857], [11.338, 13.025, 11.042], [4.077, 7.509, 0.104], [6.975, 0.09, 12.836], [5.924, 7.413, 8.06], [9.044, 9.835, 12.988], [13.319, 7.332, 13.146], [0.496, 2.843, 1.693], [8.2, 11.825, 3.038], [9.801, 9.677, 8.841], [1.408, 10.628, 2.019], [5.75, 10.13, 11.073]]}}, "structure_relaxed_by_dft": {"cubic_cell_side_angstrom": 13.434, "positions_angstrom": {"Ge": [[1.905, 8.57, 12.252], [8.136, 7.79, 10.143], [8.681, 0.284, 1.211], [9.146, 11.481, 10.741], [8.242, 2.039, 3.118], [7.858, 0.065, 4.649], [12.523, 10.901, 11.767], [5.13, 11.524, 13.142], [2.862, 2.694, 12.527], [12.312, 2.242, 3.802], [12.341, 9.407, 9.786], [1.44, 10.923, 12.644], [2.326, 7.943, 9.955], [6.923, 12.43, 10.107], [10.206, 3.482, 3.724], [7.005, 4.091, 2.396], [7.231, 11.454, 7.413], [11.275, 10.784, 0.425], [12.463, 9.054, 1.831]], "Sb": [[1.208, 5.343, 5.379], [11.364, 0.049, 0.819], [12.378, 6.56, 3.959], [0.4, 1.916, 11.311], [3.288, 2.209, 4.316], [3.979, 12.032, 4.139], [4.455, 6.187, 10.428], [5.47, 5.525, 3.972], [2.372, 4.499, 2.826], [3.896, 9.551, 8.477], [5.409, 10.022, 2.627], [2.846, 8.514, 2.694]], "Se": [[5.788, 13.038, 5.901], [9.17, 2.867, 11.689], [7.15, 3.575, 8.625], [3.506, 5.132, 8.142], [12.332, 4.143, 11.023], [2.266, 4.917, 11.513], [10.639, 4.497, 1.542], [8.007, 6.244, 12.891], [5.847, 3.463, 0.441], [13.389, 2.98, 5.949], [10.47, 2.538, 8.137], [2.546, 8.54, 6.181], [0.094, 10.789, 8.136], [8.716, 7.614, 2.672], [9.958, 5.976, 9.438], [8.814, 6.344, 6.299], [1.422, 2.009, 8.965], [4.547, 2.123, 10.708]], "Si": [[8.657, 5.596, 1.547], [0.161, 7.468, 9.042], [0.471, 8.77, 7.096], [5.858, 3.958, 10.468], [7.521, 7.074, 4.555], [13.08, 5.141, 9.086], [11.725, 4.242, 7.264], [7.335, 4.13, 12.266], [9.213, 3.845, 9.57], [1.789, 4.249, 9.286], [10.618, 5.232, 5.386]], "Te": [[9.349, 12.775, 6.646], [5.519, 3.274, 5.639], [6.395, 9.258, 5.252], [11.723, 13.174, 3.691], [12.039, 8.901, 5.449], [4.5, 0.624, 2.314], [3.049, 12.728, 11.828], [11.282, 13.038, 10.823], [3.962, 7.765, 0.159], [6.779, 0.256, 12.612], [6.04, 7.543, 8.218], [8.929, 10.084, 12.996], [13.112, 7.528, 13.078], [0.487, 2.665, 1.808], [8.228, 11.682, 2.798], [9.707, 9.645, 8.846], [1.206, 10.726, 1.962], [5.865, 10.087, 10.925]]}}, "run_times": ["a learned potential's quench at 0.5 K/ps in LAMMPS, 4 melts to a run, 4 runs (400 atoms): 4,286 to 5,919 s each on 4 vCPUs (AMD EPYC, Intel Xeon).", "a learned potential's quench of 6 small cells in LAMMPS (80 atoms): 245 s on 4 vCPUs (AMD EPYC).", "r²SCAN-D3 relaxation, 6 runs (78 to 82 atoms): 102 to 338 s each on 16 vCPUs (AMD EPYC, Intel Xeon).", "r²SCAN-D3 single point, 6 runs (78 to 82 atoms): 9 to 19 s each on 16 vCPUs (AMD EPYC, Intel Xeon).", "HSE06 single point, 6 runs (78 to 82 atoms): 27 to 67 s each on 16 vCPUs (AMD EPYC, Intel Xeon)."]}